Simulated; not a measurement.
{"formula": "Ca2PtSi3", "space_group": "P6/mmm", "property": "Bader charges", "method": {"name": "r²SCAN, with Bader's analysis of the density", "program": "our DFT code", "known_error": "In our tests on over 100 crystals, our DFT code's and VASP's mean charges of an element differed by 0.01 e in the median, and by about 0.3 e at most, in perchlorates, where our DFT code's match a calculation with all the electrons."}, "notes": ["Sites are numbered by element in the order of the structure's list, and are given only where an element's atoms differ by 0.05 e or more.", "A Bader charge is not an oxidation state: in a salt it's usually smaller, and in an alloy it also counts how the atoms share the space.", "Our own script averages the atoms' charges, and gives any maximum of the density on a bond between two like atoms of a non-metal or metalloid to those atoms.", "Electrons between the atoms, as in an electride, count as an atom's unless the density has a maximum there.", "The values leave out spin–orbit coupling."], "structure": {"cell": {"a": 8.18, "c": 4.263}, "sites": [["Ca", "1a", 0, 0, 0], ["Ca", "3f", 0.5, 0, 0], ["Pt", "2d", "1/3", "2/3", 0.5], ["Si", "6m", 0.1662, 0.3324, 0.5]], "relaxed_in": "r²SCAN", "starting_structure": "a guess, made by putting other elements into another crystal's structure, and relaxing or resizing it with learned potentials"}, "values": {"mean_charges_e": {"Ca": 1.43, "Pt": -1.81, "Si": -0.35}, "charges_of_unlike_sites_e": {"Ca1": 1.38, "Ca2": 1.44}, "mean_basin_volumes_Å3": {"Ca": 13.6, "Pt": 30.1, "Si": 22.1}}, "ground_state": {"method": "r²SCAN", "program": "our DFT code", "energy_above_hull_meV_per_atom": 0, "magnetic_order": "none"}, "notes_on_the_results": {"notes": ["The remaining notes are on the crystal's structure and ground state.", "An estimate puts this formula's other structure higher. It rests on a stored DFT result in VASP's r²SCAN, shifted by a fit to the scale of our DFT code's r²SCAN. Only the shift depends on a structure that a learned potential relaxed."]}, "run_times": {"this_property": ["Our DFT code, r²SCAN single point with Bader charges (12 atoms, 432 k-points): 27 s on 4 vCPUs (AMD EPYC)."]}}